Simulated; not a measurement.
{"film": "amorphous In–Ga oxide (In:Ga = 3:1)", "defect": "an oxygen vacancy", "series": "Oxygen vacancies in amorphous In–Ga oxide (In:Ga = 3:1), from site to site", "method": "Plane-wave PAW DFT in our DFT code, at the one k-point (¼, ¼, ¼) and at the film's own fixed lattice. r²SCAN found the structures, with the middle of a smooth cutoff at 330 eV in the searches and then at 540 eV. HSE06, DD-PBE0 and HISS are single points at those structures, at 510 eV. DD-PBE0 has 1/ε∞ = 0.255 of exact exchange, by the film's calculated ε∞, and HISS is a double range-separated hybrid. An even number of electrons was relaxed without spin, and then tested for a lower magnetic state in r²SCAN, but in the hybrids only at saddles with a narrow gap. \"HSE06, relaxed\" is no single point, but has each structure converged again in HSE06. At each charge DFT relaxed starting structures about the site, and for a full shell that stayed there a learned potential proposed more. The lowest form at the site was taken, which needn't be the lowest in the cell. Where hops were searched, it then settled, step by step, into any lower minimum that it reaches with its electrons kept, either over less than 0.2 eV or, if that minimum is no hop away, by a way no higher than its lowest hop. Values are for the settled form unless they say otherwise. A vacancy lies at that O site of the perfect film which is left over when all O are matched to those by the least movement, so it can move while trapped electrons stay on some of the same metals. An ionised one often settles at another site, and its main level then includes that move. Annealing, which wasn't done, would let an ionised one find lower sites and the glass close up further about it, and so raise its levels. A hop moves an O or H by over 1.5 Å to another site, or changes what an H is bonded to. It keeps any trapped electrons at every minimum and saddle on its way, and in r²SCAN has a barrier back of at least 0.15 eV. Its barrier is r²SCAN's highest saddle over the start, with no zero-point energy or correction for images. Where it has several, those within 0.1 eV of that one were tested too, and some lower ones, as where its prefactor is large. Its rate adds the waiting time over any of them that lengthens the wait by a quarter or more in some method. An untested one may still be the slowest. A rate is along that one way, and counts no time in any minimum but the start. A hop's end may fall further. A single hop may be undone, so these aren't the activation energies of diffusion. Climbing-image nudged elastic bands (NEBs) ran towards the likeliest neighbouring minima. A saddle was sought at each hump, and any that converged was relaxed down both sides, until saddles, or NEBs with no hump, joined the two ends, or a few rounds had run. The lowest hops found are given, with each sort of end in turn. Rates are from harmonic transition-state theory with quantum modes and no thermal expansion, times Skodje and Truhlar's tunnelling factor for a parabolic barrier. A prefactor is one saddle's rate divided by exp(−barrier/kT), so it includes the zero-point energy, which the barrier leaves out. Every method's rate has r²SCAN's prefactor, in which any other mode within 15 cm⁻¹ of zero counts as 15. The modes are the whole cell's, at the lower cutoff. Structures and charges are r²SCAN's. In, Ga and Zn count as bonded to O within 2.65, 2.35 and 2.5 Å, and to H within 2.45, 2.2 and 2.25. A bond to O is broken or made if it passes that by 0.15 Å on both sides. Coordinates are in Å from the O, the vacant site, the H or the middle of two H.", "film's_making": "The film is modelled by 8 cubic, periodic and stoichiometric cells of 180 atoms, with no surface and no hydrogen of their own. A learned potential cooled each from a melt, at 10 K/ps from 1,900 to 700 K, at no pressure. r²SCAN relaxed the cells to zero pressure, though a cube keeps a shear stress of about 1 GPa, and aged them: it put a vacancy (neutral, and +2) or a proton at each O, or a hydride beside each metal atom, relaxed, undid that and relaxed again, and kept any form that was over 0.04 eV lower with no O–O or metal–metal bond. A wider search can still find lower ones. A sputtered or ALD film isn't made so, and its structure may differ.", "known_errors": "At 34 sites r²SCAN's search was repeated with twice the effort and another seed. Of their 50 lowest barriers, 37 stayed within 0.05 eV. The rest moved by a median of 24%, and three several-fold, mostly as the defect began in another form. At the full cutoff and with opposite finite differences, 12 hops' r²SCAN prefactors moved by 0.08 of a decade (root mean square; 20%), but the harmonic approximation itself wasn't tested. Converged again in cells eight times as large, in r²SCAN at the lower cutoff, 61 barriers moved by 0.10 eV (root mean square; 12% of their mean), and most where the defect rearranges the film widely. Nine more had saddles whose filled level lay over r²SCAN's conduction edge or within 0.3 eV of it, and at least four of those ionised. Even with their electrons kept at the defect, the nine fell by 25% on average (17% in HSE06 at those structures), and two by over 75%. At the same structures, 31 r²SCAN barriers differed in VASP by 0.05 eV (root mean square; 6%). Against the RPA at the same structures, 36 barriers of defects with H were on average 12% lower in r²SCAN, and 7 to 8% in HSE06 and DD-PBE0, while HISS's scattered by 12%. For 24 of bare vacancies, the root mean square difference was 5% in HSE06 and DD-PBE0, 10% in r²SCAN and 14% in HISS. ", "lab_check": "We found no measured barrier or rate that is known to be this defect's, so these values are unchecked. Models of films' anneals and transistors' drift that were built on like calculations have missed their tests against measurements.", "cell": {"atoms": "In54 Ga18 O108", "side_Å": 13.28, "film's_density_g/cm³": 6.51}, "site": "cell 6, site 129 (In4), an O that was chosen at random, apart from its cell's others", "charges": [{"charge": "+2", "start": {"vacant_O_site_in_the_perfect_film,_which_isn't_the_chosen_one": {"its_metals_(and_how_many_O_each_has)": "Ga at 2.05 Å (5 O), In at 2.12 Å (5 O), In at 2.15 Å (6 O), In at 2.16 Å (6 O)", "Bader_charge_e": -1.29, "electron's_potential_energy_over_the_mean_at_O_eV": -0.08}}, "search": "21 relaxations at neighbouring places, 34 NEBs and 44 saddles", "hops": [{"hop": "the vacancy moves", "saddles_on_the_way": 4, "film's_change": {"furthest_move": "O by 3.27 Å", "move_over_0.5_Å": "4 O and 1 In", "bonds_broken": "6 In–O", "bonds_made": "5 In–O and 1 Ga–O"}, "saddle": {"its_unstable_mode_moves_most": "O", "moving_O's_metals": "In at 2.06 Å (5 O), In at 2.16 Å (5 O), In at 2.23 Å (5 O)", "atoms_within_3.5_Å_of_the_moving_O_xyz": "O 0.00 0.00 0.00; In -0.19 -0.81 -1.88; In 0.26 -1.88 1.02; In -0.25 1.90 1.14; O -0.30 -0.45 2.53; O -2.14 1.54 0.18; O 0.97 -2.39 -0.88; In -2.95 -0.28 0.60; O 1.52 2.78 0.42; In 3.04 1.31 0.15; O -1.71 0.30 -2.87; O 3.30 -0.75 -0.02; O 1.54 -0.56 -2.99", "imaginary_wavenumber_cm⁻¹": 72}, "end": {"metals_about_the_emptied_site": "In4"}, "end_over_the_start_eV": {"r²SCAN": -0.5, "HSE06": -0.75, "DD-PBE0": -0.76, "HISS": -1.1, "HSE06, relaxed": -0.75}, "barrier_eV": {"r²SCAN": 0.23, "HSE06": 0.05, "DD-PBE0": 0.05, "HISS": -0.15, "HSE06, relaxed": 0.04}, "barrier's_range_across_methods": {"eV": 0.38}, "zero-point_change_eV": 0.05, "other_saddles_that_slow_it": [{"over_r²SCAN's_highest_eV": {"r²SCAN": -0.01, "HSE06": 0.07, "DD-PBE0": 0.07, "HISS": 0.14}, "imaginary_wavenumber_cm⁻¹": 46, "zero-point_change_eV": 0.03, "prefactor_THz": {"100 °C": 0.72, "250 °C": 0.87, "400 °C": 0.95}}, {"over_r²SCAN's_highest_eV": {"r²SCAN": -0.04, "HSE06": 0.03, "DD-PBE0": 0.03, "HISS": 0.11}, "imaginary_wavenumber_cm⁻¹": 32, "zero-point_change_eV": 0.03, "prefactor_THz": {"100 °C": 0.74, "250 °C": 0.89, "400 °C": 0.96}}, {"over_r²SCAN's_highest_eV": {"r²SCAN": -0.1, "HSE06": 0.08, "DD-PBE0": 0.08, "HISS": 0.29}, "imaginary_wavenumber_cm⁻¹": 75, "zero-point_change_eV": -0.01, "prefactor_THz": {"100 °C": 2.0, "250 °C": 1.9, "400 °C": 1.9}}], "rates": {"100 °C": {"prefactor_THz": 0.67, "log10_of_the_rate_per_second": {"r²SCAN": 8.4, "HSE06": 9.9, "DD-PBE0": 9.9, "HISS": 10.4, "HSE06, relaxed": 10.1}, "range_in_decades": 2.1}, "250 °C": {"prefactor_THz": 0.87, "log10_of_the_rate_per_second": {"r²SCAN": 9.3, "HSE06": 10.4, "DD-PBE0": 10.4, "HISS": 10.9, "HSE06, relaxed": 10.5}, "range_in_decades": 1.6}, "400 °C": {"prefactor_THz": 0.98, "log10_of_the_rate_per_second": {"r²SCAN": 9.8, "HSE06": 10.7, "DD-PBE0": 10.7, "HISS": 11.1}, "range_in_decades": 1.3}}, "notes": ["No rate is given where the highest saddle counted, with its zero-point energy, is under 2kT, or where it would pass kT/h, as the theory then fails.", "Its rates count the other saddles given too, while the barrier and the prefactor beside them are those of r²SCAN's highest alone. A height over it is from single points at both saddles, as the search left them, with spin tested only at a narrow gap. Relaxed HSE06 takes HSE06's."]}, {"hop": "the vacancy moves", "saddles_on_the_way": 3, "film's_change": {"furthest_move": "O by 1.64 Å", "move_over_0.5_Å": "9 O, 4 In and 1 Ga", "bonds_broken": "8 In–O", "bonds_made": "7 In–O and 1 Ga–O"}, "saddle": {"its_unstable_mode_moves_most": "O", "moving_O's_metals": "Ga at 1.80 Å (4 O), In at 2.25 Å (6 O), In at 2.65 Å (7 O)", "atoms_within_3.5_Å_of_the_moving_O_xyz": "O 0.00 0.00 0.00; Ga -1.79 -0.21 0.00; In 1.45 1.05 1.35; O 2.40 0.72 -0.48; In 1.75 -1.02 -1.71; In 0.88 -2.35 1.38; O 1.22 -0.65 2.55; O -2.55 1.46 -0.30; In 1.23 2.32 -1.40; O 0.87 0.74 -2.91; O 2.38 -2.06 -0.02; O -2.64 -1.11 1.36; O -2.64 -1.15 -1.43; O -1.47 1.39 2.61; O -0.56 -3.32 0.08; In -1.70 2.75 1.05; O -0.13 -1.77 -2.90", "imaginary_wavenumber_cm⁻¹": 94}, "end": {"metals_about_the_emptied_site": "In3Ga"}, "end_over_the_start_eV": {"r²SCAN": -0.37, "HSE06": -0.46, "DD-PBE0": -0.46, "HISS": -0.59, "HSE06, relaxed": -0.47}, "barrier_eV": {"r²SCAN": 0.28, "HSE06": 0.19, "DD-PBE0": 0.19, "HISS": 0.08, "HSE06, relaxed": 0.17}, "barrier's_range_across_methods": {"eV": 0.21, "percent_of_their_mean": 114}, "zero-point_change_eV": 0.02, "other_saddles_that_slow_it": [{"over_r²SCAN's_highest_eV": {"r²SCAN": -0.09, "HSE06": -0.1, "DD-PBE0": -0.1, "HISS": -0.12}, "imaginary_wavenumber_cm⁻¹": 32, "zero-point_change_eV": 0.03, "prefactor_THz": {"100 °C": 0.74, "250 °C": 0.89, "400 °C": 0.96}}, {"over_r²SCAN's_highest_eV": {"r²SCAN": -0.15, "HSE06": -0.06, "DD-PBE0": -0.06, "HISS": 0.06}, "imaginary_wavenumber_cm⁻¹": 75, "zero-point_change_eV": -0.01, "prefactor_THz": {"100 °C": 2.0, "250 °C": 1.9, "400 °C": 1.9}}], "rates": {"100 °C": {"prefactor_THz": 3.9, "log10_of_the_rate_per_second": {"r²SCAN": 8.6, "HSE06": 9.9, "DD-PBE0": 9.9, "HISS": 10.4, "HSE06, relaxed": 10.0}, "range_in_decades": 1.8}, "250 °C": {"prefactor_THz": 4.5, "log10_of_the_rate_per_second": {"r²SCAN": 9.7, "HSE06": 10.5, "DD-PBE0": 10.5, "HISS": 10.9, "HSE06, relaxed": 10.6}, "range_in_decades": 1.3}, "400 °C": {"prefactor_THz": 4.9, "log10_of_the_rate_per_second": {"r²SCAN": 10.2, "HSE06": 10.8, "DD-PBE0": 10.8, "HISS": 11.2, "HSE06, relaxed": 10.9}, "range_in_decades": 1.0}}, "notes": ["Its rates count the other saddles given too, while the barrier and the prefactor beside them are those of r²SCAN's highest alone. A height over it is from single points at both saddles, as the search left them, with spin tested only at a narrow gap. Relaxed HSE06 takes HSE06's."]}, {"hop": "the vacancy moves", "saddles_on_the_way": 4, "at_the_highest": "a rearrangement on the way", "film's_change": {"furthest_move": "O by 1.58 Å", "move_over_0.5_Å": "9 O and 3 In", "bonds_broken": "7 In–O and 1 Ga–O", "bonds_made": "7 In–O and 1 Ga–O"}, "saddle": {"its_unstable_mode_moves_most": "O", "moving_O's_metals": "Ga at 1.82 Å (4 O), In at 2.03 Å (4 O), In at 2.49 Å (6 O)", "atoms_within_3.5_Å_of_the_moving_O_xyz": "O 0.00 0.00 0.00; Ga 0.28 -1.74 0.45; In 0.34 1.32 1.51; In -0.45 1.12 -2.18; Ga -2.71 -0.21 0.04; O -0.77 -2.59 -0.91; O -0.77 2.64 -0.77; O -2.28 0.03 -1.74; O 0.68 -0.04 3.07; O -2.47 -0.63 1.87; O 1.64 1.90 -1.94; O 1.86 -2.59 0.11; O -0.12 -0.70 -3.13; O -0.49 -2.56 1.91; In 3.19 0.90 -0.94", "imaginary_wavenumber_cm⁻¹": 96}, "end": {"metals_about_the_emptied_site": "InGa2"}, "end_over_the_start_eV": {"r²SCAN": 0.07, "HSE06": 0.04, "DD-PBE0": 0.04, "HISS": -0.02, "HSE06, relaxed": 0.03}, "barrier_eV": {"r²SCAN": 0.3, "HSE06": 0.2, "DD-PBE0": 0.2, "HISS": 0.07, "HSE06, relaxed": 0.2}, "barrier's_range_across_methods": {"eV": 0.22, "percent_of_their_mean": 116}, "zero-point_change_eV": 0.04, "other_saddles_that_slow_it": [{"over_r²SCAN's_highest_eV": {"r²SCAN": -0.17, "HSE06": -0.07, "DD-PBE0": -0.06, "HISS": 0.06}, "imaginary_wavenumber_cm⁻¹": 75, "zero-point_change_eV": -0.01, "prefactor_THz": {"100 °C": 2.0, "250 °C": 1.9, "400 °C": 1.9}}], "rates": {"100 °C": {"prefactor_THz": 0.41, "log10_of_the_rate_per_second": {"r²SCAN": 7.6, "HSE06": 8.9, "DD-PBE0": 8.9, "HISS": 10.2, "HSE06, relaxed": 8.9}, "range_in_decades": 2.6}, "250 °C": {"prefactor_THz": 0.48, "log10_of_the_rate_per_second": {"r²SCAN": 8.8, "HSE06": 9.8, "DD-PBE0": 9.8, "HISS": 10.7, "HSE06, relaxed": 9.8}, "range_in_decades": 1.8}, "400 °C": {"prefactor_THz": 0.52, "log10_of_the_rate_per_second": {"r²SCAN": 9.5, "HSE06": 10.2, "DD-PBE0": 10.2, "HISS": 10.9, "HSE06, relaxed": 10.2}, "range_in_decades": 1.4}}, "notes": ["Its rates count the other saddle given too, while the barrier and the prefactor beside them are those of r²SCAN's highest alone. A height over it is from single points at both saddles, as the search left them, with spin tested only at a narrow gap. Relaxed HSE06 takes HSE06's."]}]}, {"charge": "0", "start": {"vacant_O_site_in_the_perfect_film": {"its_metals_(and_how_many_O_each_has)": "In at 2.08 Å (5 O), In at 2.14 Å (6 O), In at 2.28 Å (7 O), In at 2.36 Å (6 O)", "Bader_charge_e": -1.29, "electron's_potential_energy_over_the_mean_at_O_eV": 0.01}, "trapped_electrons": {"of_the_highest_filled_level": "In with 4 O has 17% (and gains 0.55 e), In with 5 O has 13% (and gains 0.40 e)", "closest_of_those_metals": "In–In at 3.24 Å, against 3.60 in the perfect film"}}, "search": "15 relaxations at neighbouring places, 11 NEBs and 13 saddles", "ionising": "It can give electrons to the conduction band. In r²SCAN the lowest such way found has its top 0.20 eV over the start. That is only an upper bound, and has no rate, since the band lies well over its true edge at this k-point. That way is lower than any hop that was found at this charge, so in r²SCAN it would probably ionise first.", "hops": [{"hop": "the vacancy moves", "saddles_on_the_way": 1, "film's_change": {"furthest_move": "O by 2.74 Å", "move_over_0.5_Å": "1 O", "bonds_broken": "2 In–O", "bonds_made": "4 In–O"}, "saddle": {"its_unstable_mode_moves_most": "O", "moving_O's_metals": "In at 2.10 Å (5 O), In at 2.27 Å (5 O), In at 2.33 Å (6 O), In at 2.59 Å (5 O)", "atoms_within_3.5_Å_of_the_moving_O_xyz": "O 0.00 0.00 0.00; In -1.72 0.11 -1.19; In 0.62 -0.22 2.18; In 1.83 1.01 -1.03; In -0.43 2.50 0.52; O 1.55 -1.87 1.20; In 0.47 -2.62 -0.69; O 2.31 0.83 1.52; O -2.47 1.54 0.20; O 0.67 0.02 -2.88; O -1.16 -1.90 -1.98; O -0.83 1.34 2.58", "imaginary_wavenumber_cm⁻¹": 150}, "end": {"trapped_electrons": {"of_the_highest_filled_level": "In with 4 O has 20% (and gains 0.63 e), In with 5 O has 15% (and gains 0.47 e)", "closest_of_those_metals": "In–In at 3.03 Å, against 3.72 in the perfect film"}, "metals_about_the_emptied_site": "In3"}, "end_over_the_start_eV": {"r²SCAN": -0.38, "HSE06": -0.36, "DD-PBE0": -0.38, "HISS": -0.43, "HSE06, relaxed": -0.3}, "barrier_eV": {"r²SCAN": 1.07, "HSE06": 1.22, "DD-PBE0": 1.24, "HISS": 1.4, "HSE06, relaxed": 1.25}, "barrier's_range_across_methods": {"eV": 0.32, "percent_of_their_mean": 26}, "zero-point_change_eV": -0.04, "rates": {"100 °C": {"prefactor_THz": 160.0, "log10_of_the_rate_per_second": {"HSE06": -2.3, "DD-PBE0": -2.5, "HISS": -4.7, "HSE06, relaxed": -2.6}, "range_in_decades": 2.4}, "250 °C": {"prefactor_THz": 160.0, "log10_of_the_rate_per_second": {"HSE06": 2.4, "DD-PBE0": 2.3, "HISS": 0.7, "HSE06, relaxed": 2.2}, "range_in_decades": 1.7}, "400 °C": {"prefactor_THz": 150.0, "log10_of_the_rate_per_second": {"HSE06": 5.0, "DD-PBE0": 4.9, "HISS": 3.7, "HSE06, relaxed": 4.9}, "range_in_decades": 1.3}}, "notes": ["At the saddle, in r²SCAN, the highest filled level lies over the conduction edge or within 0.3 eV of it, so in a larger cell the band may take its electrons."]}], "notes": ["At the start, in r²SCAN, the highest filled level lies over the conduction edge or within 0.3 eV of it, so in a larger cell the band may take its electrons."]}], "note_on_the_runs": "A run of rough relaxations has up to four, with the time of all and the steps of the longest.", "run_times": ["rough r²SCAN relaxations of a search, in our DFT code, 11 runs (179 atoms): 257 to 564 s each on 8 vCPUs (AMD EPYC).", "rough r²SCAN bands, with their saddles and descents, in our DFT code, 45 runs (179 atoms): 215 to 1,822 s each on 8 vCPUs (AMD EPYC, Intel Xeon).", "r²SCAN saddle search and single point, in our DFT code, 5 runs (179 atoms): 243 to 394 s each on 8 vCPUs (AMD EPYC).", "single points in HSE06, DD-PBE0, HISS, with the search for lower states, in our DFT code, 8 runs (179 atoms): 37 to 110 s each on one H200.", "HSE06 saddle search and single point, in our DFT code, 4 runs (179 atoms): 28 to 43 s each on one H200.", "r²SCAN relaxation and single point, in our DFT code, 4 runs (179 atoms): 241 to 340 s each on 8 vCPUs (AMD EPYC).", "HSE06 relaxation and single point, in our DFT code, 4 runs (179 atoms): 20 to 22 s each on one H200.", "the whole cell's rough r²SCAN force constants, by finite differences, in our DFT code, 6 runs (179 atoms): 166 to 189 s each on one H200.", "the whole cell's rough r²SCAN force constants, by finite differences, in our DFT code, 3 runs (179 atoms): 178 to 194 s each on one H100.", "single points in r²SCAN, HSE06, DD-PBE0, HISS, with the search for lower states, in our DFT code, 6 runs (179 atoms): 40 to 50 s each on one H100."]}